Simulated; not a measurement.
{"property": "binding of a point defect to a dislocation", "host": "Ir", "host_structure": "fcc", "dislocation": "1/2⟨110⟩ edge dislocation", "burgers_vector": "1/2⟨110⟩, 2.71 Å long", "line": "⟨112⟩", "glide_plane": "{111}", "defect": "Nb in place of Ir", "series": ["Substitutes for Ir, and its vacancy, at the 1/2⟨110⟩ edge dislocation in Ir, by defect", "Nb in place of Ir at the dislocations of Ir, by dislocation", "Substitutional Nb at the 1/2⟨110⟩ edge dislocation in fcc elements, by host"], "definition": "The defect's energy in the perfect crystal less that at its best place found at the core, each over the same cell without it, so that a positive value means attraction. The defect is defined by the atoms added and removed, and may take any shape.", "cell": "A periodic cell of 744 atoms, 9.4 Å long along the line, has two straight dislocations of opposite sign. Each lies 24 Å from the nearest other, and the cell was strained to cancel its mean normal stresses across the line, which leaves shear stresses of up to 1.7 GPa. Like dislocations repeat every 42 Å on a glide plane, which makes a split or spread core narrower than a lone one. One dislocation takes the defect.", "method": "Plane-wave PAW DFT in our DFT code, at 0 K, with no vibrations or spin–orbit coupling. Every run has a cutoff of 330 eV (the middle of its fade, and below the program's default for many elements), with our DFT code's larger frozen core for Ir, and Gaussian smearing of 0.25 eV. PBEsol relaxed the structures, at its own lattice. The values in r²SCAN and RPBE are single points on those, scaled to each one's own volume. Each supercell's energy follows our DFT code's search for lower electronic states, magnetic ones included. The reference is a perfect supercell of 288 atoms with the same length along the line. Forces are under 0.02 eV/Å, with the atoms over 11 Å across the line from the defect held, on a 1×1×2 k-mesh that is shifted by a quarter step. Half-shifted meshes of 2×2×7 and 3×3×7 in the two cells, run from the same moments with no new search, change PBEsol's binding by -0.02 eV, which is added to each method's value. They also decide between places within 0.08 eV.", "search": "At the core the learned potential PET-MAD made 47 relaxations, from unlike sites and from random leaps. DFT relaxed 6 structures: the lowest of those and some sites picked for their strain or bonding. The perfect crystal was searched likewise, with 1 in DFT.", "known_errors": "This kind of calculation narrowly missed its check against measurements. r²SCAN gave 9 of 13 bindings within a factor of 1.5 (median error 18%), while H in Al, N in Fe, O in Ta and Ag in Al were 36 to 70% too weak. Differences between like cases had 13 of 16 signs right, but a median error of 53%, where 50% was allowed. That covers only the hosts Al, Fe, Ni, Cu, Ag, Ta and W. In a test with embedded-atom potentials, this cell bound a vacancy 16% more strongly in Al and 26% more strongly in Cu than a cell over twice as wide. In 5 DFT repeats, a line at least half as long again changed the binding by 0.015 eV (3%) on average. In 11 random cases, a search twice as wide and from another seed changed none by over 0.03 eV (3%). On nine bindings in Al, Cu, Mo and W, eight of them in smaller cells, r²SCAN in VASP differed by 0.012 eV (2%) on average, and by at most 0.035 eV (9%). On 27 in Al, Nb and Ta it differed by 0.029 eV (4%) on average, and most for Fe, whose moments differed too: by 0.12 eV (14%) in Ta, and by 0.23 eV in Nb, where our DFT code found no binding. In 58 tests of r²SCAN, PBEsol and RPBE on small cells, these settings gave forces within 0.5% of those at 600 eV with the default cores.", "binding_energy_eV": {"PBEsol": 0.66, "r²SCAN": 0.73, "RPBE": 0.62}, "agreement": "All find attraction. They span 0.11 eV, or 16% of their mean size.", "by_place": {"about": "PBEsol's binding at each unlike place that it relaxed, on the relaxations' mesh, plus the finer meshes' change of the best place's binding. So the other rows can be 0.1 eV off.", "columns": ["x from the core's middle (Å)", "y", "the clean site's volume (% over the crystal's)", "nearest atoms", "binding (eV)"], "rows": [[-0.2, 1.3, 5.8, "12 Ir at 2.58–2.92 Å", 0.66], [1.3, 1.3, 6.6, "12 Ir at 2.59–2.97 Å", 0.66], [-3.1, 1.3, 8.3, "12 Ir at 2.61–3.02 Å", 0.61], [18.2, -0.3, 0.0, "12 Ir at 2.70–2.72 Å", 0.01, "between the dislocations"], [3.7, -3.2, -3.4, "12 Ir at 2.61–2.74 Å", -0.12], [-4.1, -0.8, -2.1, "12 Ir at 2.57–3.16 Å", -0.27]]}, "structures_in_PBEsol": {"about": "Of the main states. Atoms are given in Å from the guest, with z along the line, and at the core y normal to {111}. The crystal's nearest neighbours are 2.71 Å apart. A Löwdin charge depends on its basis, and suits only a comparison of the two places.", "clean_core": {"atoms_unlike_the_crystal's_by_common_neighbour_analysis_in_4.69_ang_of_line": {"hcp": 8, "other": 9}}, "at_the_core": {"ang_from_the_core's_middle": 1.3, "side": "away from the extra half-plane (stretched)", "clean_site's_Voronoi_volume_percent_over_the_crystal's": 5.8, "nearest_atoms": "12 Ir at 2.58–2.92 Å", "ang_off_its_site": 0.03, "host_atoms_that_moved_over_0.3_bonds": 0, "Lowdin_charge_e": 0.16, "moment_added_to_the_cell_muB": 0.0, "atoms": ["Nb 0.00 0.00 0.00", "Ir 0.01 -2.19 -1.37", "Ir -1.42 2.17 0.61", "Ir 1.43 2.16 0.61", "Ir -1.41 0.04 2.38", "Ir -1.28 -2.21 1.05", "Ir 0.01 2.14 -1.76", "Ir 1.43 0.03 2.37", "Ir 1.31 -2.21 1.04", "Ir 1.50 0.01 -2.37", "Ir -1.50 0.02 -2.38", "Ir -2.92 0.05 -0.04", "Ir 2.92 0.03 -0.04", "Ir -2.55 -2.25 -1.27", "Ir 2.58 -2.26 -1.28", "Ir 0.01 2.18 2.98", "Ir 0.01 -2.22 3.38", "Ir 2.93 2.17 -1.75", "Ir -2.92 2.18 -1.76"]}, "in_the_perfect_crystal": {"nearest_atoms": "12 Ir at 2.71 Å", "ang_off_its_site": 0.0, "host_atoms_that_moved_over_0.3_bonds": 0, "Lowdin_charge_e": 0.1, "moment_added_to_the_cell_muB": 0.0, "atoms": ["Nb 0.00 0.00 0.00", "Ir 1.35 0.00 2.34", "Ir -1.35 0.00 -2.34", "Ir -1.36 0.00 2.34", "Ir 1.35 0.00 -2.34", "Ir 2.71 0.00 0.00", "Ir 0.00 -2.21 1.57", "Ir 1.36 -2.21 -0.78", "Ir -2.71 0.00 0.00", "Ir 0.00 2.21 -1.57", "Ir -1.36 -2.21 -0.78", "Ir -1.36 2.21 0.78", "Ir 1.35 2.21 0.78", "Ir 2.71 -2.21 1.56", "Ir -2.71 2.21 -1.56", "Ir -2.71 -2.21 1.56", "Ir 2.71 2.21 -1.56", "Ir 0.00 -2.21 -3.13", "Ir 0.00 2.21 3.13"]}}, "run_times": ["PBEsol relaxation of the host alone in the dipole's cell, with a search for lower electronic states, in our DFT code (744 atoms): 332 s on one H200.", "a search of a defect's sites and shapes, with the learned potential PET-MAD, 2 runs (288 to 744 atoms): 128 to 198 s each on 16 vCPUs (AMD EPYC).", "PBEsol relaxation of the defect in the dipole's cell, with a search for lower electronic states, in our DFT code, 6 runs (744 atoms): 309 to 345 s each on one H100.", "PBEsol single point of the host alone in the dipole's cell, on a finer mesh, in our DFT code (744 atoms): 432 s on one H100.", "PBEsol single point of the defect in the dipole's cell, on a finer mesh, in our DFT code, 3 runs (744 atoms): 640 to 869 s each on one H100.", "r²SCAN single point of the defect in the dipole's cell, with a search for lower electronic states, in our DFT code (744 atoms): 442 s on one H100.", "r²SCAN single point of the host alone in the dipole's cell, with a search for lower electronic states, in our DFT code (744 atoms): 437 s on one H100.", "RPBE single point of the defect in the dipole's cell, with a search for lower electronic states, in our DFT code (744 atoms): 271 s on one H100.", "RPBE single point of the host alone in the dipole's cell, with a search for lower electronic states, in our DFT code (744 atoms): 259 s on one H100.", "PBEsol relaxation of the host alone in the perfect supercell, with a search for lower electronic states, in our DFT code (288 atoms): 1,248 s on 16 vCPUs (AMD EPYC).", "PBEsol relaxation of the defect in the perfect supercell, with a search for lower electronic states, in our DFT code (288 atoms): 4,720 s on 16 vCPUs (Intel Xeon).", "PBEsol single point of the host alone in the perfect supercell, on a finer mesh, in our DFT code (288 atoms): 49 s on one H200.", "PBEsol single point of the defect in the perfect supercell, on a finer mesh, in our DFT code (288 atoms): 62 s on one H100.", "r²SCAN single point of the defect in the perfect supercell, with a search for lower electronic states, in our DFT code (288 atoms): 54 s on one H100.", "r²SCAN single point of the host alone in the perfect supercell, with a search for lower electronic states, in our DFT code (288 atoms): 2,017 s on 16 vCPUs (AMD EPYC).", "RPBE single point of the defect in the perfect supercell, with a search for lower electronic states, in our DFT code (288 atoms): 34 s on one H100.", "RPBE single point of the host alone in the perfect supercell, with a search for lower electronic states, in our DFT code (288 atoms): 1,355 s on 16 vCPUs (AMD EPYC)."]}